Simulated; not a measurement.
{"formula": "Ti3Mn3SiAs2", "space_group": "P-62m", "property": "magnetocrystalline anisotropy and orbital moments", "method": {"name": "r²SCAN with spin–orbit coupling, in the projected form, by second variation, summed by tetrahedra, without the spins' canting", "program": "dft", "known_error": "On 20 ferromagnetic metals in our tests, given their measured structures and orders, it had the measured easy direction for 16 and the anisotropy constant within a factor of two for 10, but another order can reverse its sign. r²SCAN has no unique form for spins that can tilt. On 60 random magnets with small cells, in the DFT code but with smearing, older PAW data and coarser k-meshes, the spin–orbit part in its multicollinear form, which we trust less, differed from the projected form's by a median of 21%, and had the other sign for 6."}, "notes": ["The anisotropy is for 0 K, and includes the dipolar energy. We haven't tested the orbital moments against measurements.", "The remaining notes are on the crystal's structure and ground state.", "r²SCAN can give a metal moments that are too large, or that the real one lacks, and can choose the wrong order.", "r²SCAN's large moments on Mn made several metals' volumes over 5% too large in our tests."], "structure": {"cell": {"a": 6.48, "c": 3.635}, "sites": [["Ti", "3f", 0.4128, 0, 0], ["Mn", "3g", 0.7556, 0, 0.5], ["Si", "1a", 0, 0, 0], ["As", "2d", "1/3", "2/3", 0.5]], "relaxed_in": "r²SCAN", "starting_structure": "a guess, made by putting other elements into another crystal's structure, and relaxing or resizing it with learned potentials"}, "values": {"anisotropy_constant_MJ_per_m3": -0.22, "anisotropy_energy_meV_per_magnetic_atom": -0.061, "easy_plane_at_right_angles_to": "c", "direction_is_clear_of_the_k_point_error": true, "field_that_turns_it_out_of_the_plane_T": 0.83, "spin_magnetisation_T": 0.68, "orbital_moments_μB": {"spins along c": {"Ti": -0.014, "Mn": 0.017, "Si": 0.0}, "spins along a": {"Ti": -0.012, "Mn": 0.017, "Si": -0.002}}}, "ground_state": {"method": "r²SCAN", "program": "dft", "energy_above_hull_meV_per_atom": 0, "magnetic_order": "ferrimagnetic"}, "notes_on_the_results": {"notes": ["Spin–orbit coupling is added to the collinear state by second variation. In r²SCAN the spin moments within atomic spheres are Ti −0.56, Mn 3.18, Si −0.05 μB. The magnetic atoms are taken to be those of Mn.", "The spins lie in the plane at right angles to c. Along c they cost 0.061 meV per magnetic atom more, so K = −0.222 MJ/m³, to within about 0.018 from the k-points and how they are summed.", "In meV per magnetic atom, the energy along a less that along c is made of −0.043 from spin–orbit coupling in second variation with smearing, +0.001 from removing the smearing and −0.020 from the dipolar fields between the atoms (without a sample's shape). Half the change in each element's spin–orbit energy is Ti −0.019, Mn −0.004, Si +0.001, As −0.019. That splits what two elements cause together equally between them, and would add up to the first part if second order were exact.", "Orbital moments are means over a site's atoms, projected on orthogonalised (Löwdin) atomic orbitals, in second variation, and positive where parallel to the atom's spin.", "As a magnet it has no easy axis, and so no magnetic hardness.", "The dipolar part is summed over the spin density of the run without spin–orbit coupling. It leaves out each atom's field on itself, taking an atom to be all the points that lie nearest to it.", "In its projected form, r²SCAN sees the spin density only along the direction that is being tested, so a tilt of the spins away from that direction has no exchange field. Symmetry lets the spins cant when they lie along some of these directions. The projected form leaves out the energy of that canting, which can exceed the whole anisotropy, and reverse its sign.", "The finest k-mesh has 2,880 points. The directions' energies are summed on it by tetrahedra, which have no smearing but converge more slowly with the k-mesh. The density, the spin and orbital moments and the elements' shares have a Gaussian smearing of 0.1 eV. The PAW data and the cutoff, of 528 eV, are the defaults of the DFT code."]}, "run_times": {"this_property": ["r²SCAN single point (9 atoms, 360 k-points, spin-polarised): 35 s on 4 vCPUs (Intel Xeon).", "NumPy and SciPy, dipolar sum over the spin density: 6 s on 4 vCPUs (Intel Xeon).", "r²SCAN single point with force-theorem magnetic anisotropy, continued from the converged state (9 atoms, 360 k-points, 2,880-point k-mesh for the non-self-consistent bands, spin-polarised): 3.6 min on 4 vCPUs (Intel Xeon).", "Together these used 17 vCPU-minutes."]}}